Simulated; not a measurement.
{"series": "Fe clusters on α-cristobalite SiO₂(101) with 4.9 F per nm²", "what_changes": "the number of atoms", "about": "These values are gathered from the members' own records, and the series may have further members that aren't given here. A pair of members is compared in the methods that have both. The methods disagree on it if two put it in opposite orders, each by more than any stated margin, and it's otherwise too close to tell if one is within that margin. Signs are counted likewise. A percentage is null where the mean size is within the margin. Agreement between methods doesn't show that they're right.", "quantities": [{"quantity": "binding of the last atom, against a lone adatom, in eV", "methods_and_checks": ["Slab DFT in our DFT code, on the lowest flat and heaped clusters that a search with learned potentials and DFT found. Each semilocal method relaxed those, and any hybrid's or VASP's values are single points. A positive binding is a gain. One that breaks or much stretches a bond of the slab counts as reacted, and is used only where no other was found, or where most clusters react. A cluster is heaped if an atom sits on top of others, or stands over 1.2 Å above one and clearly further from the slab, so an upright one counts. Any other is called flat, and can be tilted, puckered or even three-dimensional. Either may be a saddle. This method missed our own marks against measurements. In r²SCAN+rVV10, dimers' binding on metals had a median error of 47% (0.09 eV; always guessing the measured median gives 34%), too strong in 6 of 14, with the right sign in 10 of 11 changes over 0.1 eV. Lone atoms' binding, nearly all on metals, had a median error of 26% (0.53 eV; always guessing the measured median gives 15%), too strong in 21 of 26, with the right sign in 48 of 62 changes over 0.1 eV. Whether the flat cluster of six is the lower gave the observed wetting in 50 of 59 pairs, and wrongly said 'wets' in 9 and 'does not wet' in 0, while guessing that metals alone are wetted gets 50. No nitride, silica or passivated face was among these. The search can miss a form's lowest cluster, and the slab, its mesh or a sheet's cell can be too small. A search of twice the effort from another seed, on 25 random pairs whose surface mostly stays intact, ended over 0.1 eV lower for 8 of 129 structures and as much higher for 1 (by at most 1.2 eV, or 11% of that one's binding against free atoms). It found 6 forms that the first hadn't, and missed 3. With a denser mesh (and a metal one layer thicker) or a wider sheet, the binding per atom of 12 clusters of four against free atoms moved by at most 0.09 eV (2%). Heaped less flat moved by at most 0.11 eV (10% of its mean size), but for one case whose new search missed the lowest heap, by 2.0 eV."], "members": [{"member": "2 atoms", "note": "Its flat form's atoms differ in height by 1.0 Å, so that form isn't a level layer. A reacted structure lies 0.4 eV lower in r²SCAN+rVV10. Its own record lists doubts.", "r²SCAN+rVV10": 2.24, "PBEsol": 3.47, "rev-vdW-DF2": 2.62, "HSE06+D3(BJ)": 0.86}, {"member": "3 atoms", "note": "Its flat form's atoms differ in height by 0.9 Å, so that form isn't a level layer. A reacted structure lies 0.9 eV lower in r²SCAN+rVV10. Its own record lists doubts.", "r²SCAN+rVV10": 2.43, "PBEsol": 3.46, "rev-vdW-DF2": 2.66}, {"member": "4 atoms", "note": "A reacted structure lies 0.6 eV lower in r²SCAN+rVV10. Its own record lists doubts.", "r²SCAN+rVV10": 3.07, "PBEsol": 3.91, "rev-vdW-DF2": 3.57}, {"member": "5 atoms", "note": "A reacted structure lies 0.5 eV lower in r²SCAN+rVV10. Its own record lists doubts.", "r²SCAN+rVV10": 3.14, "PBEsol": 3.79, "rev-vdW-DF2": 3.27}, {"member": "6 atoms", "note": "Its own record lists doubts.", "r²SCAN+rVV10": 3.56, "PBEsol": 3.88, "rev-vdW-DF2": 3.32}], "agreement": {"margin": 0.05, "all methods": {"on_each_member's_sign": {"agree": 5, "disagree": 0}, "on_each_pair's_order": {"agree": 6, "disagree": 2, "too_close_to_tell": 2}}, "PBEsol against r²SCAN+rVV10": {"on_each_member's_sign": {"agree": 5, "disagree": 0}, "on_each_pair's_order": {"agree": 7, "disagree": 1, "too_close_to_tell": 2}, "mean_difference": 0.814, "mean_absolute_difference_as_percent_of_the_mean_size": 28.2, "mean_absolute_difference_in_changes_between_members_as_percent_of_their_mean_size": 65.7}, "rev-vdW-DF2 against r²SCAN+rVV10": {"on_each_member's_sign": {"agree": 5, "disagree": 0}, "on_each_pair's_order": {"agree": 6, "disagree": 2, "too_close_to_tell": 2}, "mean_difference": 0.2, "mean_absolute_difference_as_percent_of_the_mean_size": 10.2, "mean_absolute_difference_in_changes_between_members_as_percent_of_their_mean_size": 51.6}}}, {"quantity": "energy per atom over the bulk metal, in eV", "methods_and_checks": ["Slab DFT in our DFT code, on the lowest flat and heaped clusters that a search with learned potentials and DFT found. Each semilocal method relaxed those, and any hybrid's or VASP's values are single points. A positive binding is a gain. One that breaks or much stretches a bond of the slab counts as reacted, and is used only where no other was found, or where most clusters react. A cluster is heaped if an atom sits on top of others, or stands over 1.2 Å above one and clearly further from the slab, so an upright one counts. Any other is called flat, and can be tilted, puckered or even three-dimensional. Either may be a saddle. This method missed our own marks against measurements. In r²SCAN+rVV10, dimers' binding on metals had a median error of 47% (0.09 eV; always guessing the measured median gives 34%), too strong in 6 of 14, with the right sign in 10 of 11 changes over 0.1 eV. Lone atoms' binding, nearly all on metals, had a median error of 26% (0.53 eV; always guessing the measured median gives 15%), too strong in 21 of 26, with the right sign in 48 of 62 changes over 0.1 eV. Whether the flat cluster of six is the lower gave the observed wetting in 50 of 59 pairs, and wrongly said 'wets' in 9 and 'does not wet' in 0, while guessing that metals alone are wetted gets 50. No nitride, silica or passivated face was among these. The search can miss a form's lowest cluster, and the slab, its mesh or a sheet's cell can be too small. A search of twice the effort from another seed, on 25 random pairs whose surface mostly stays intact, ended over 0.1 eV lower for 8 of 129 structures and as much higher for 1 (by at most 1.2 eV, or 11% of that one's binding against free atoms). It found 6 forms that the first hadn't, and missed 3. With a denser mesh (and a metal one layer thicker) or a wider sheet, the binding per atom of 12 clusters of four against free atoms moved by at most 0.09 eV (2%). Heaped less flat moved by at most 0.11 eV (10% of its mean size), but for one case whose new search missed the lowest heap, by 2.0 eV."], "members": [{"member": "2 atoms", "note": "Its flat form's atoms differ in height by 1.0 Å, so that form isn't a level layer. A reacted structure lies 0.4 eV lower in r²SCAN+rVV10. Its own record lists doubts.", "r²SCAN+rVV10": 3.57, "PBEsol": 3.83, "rev-vdW-DF2": 3.56}, {"member": "3 atoms", "note": "Its flat form's atoms differ in height by 0.9 Å, so that form isn't a level layer. A reacted structure lies 0.9 eV lower in r²SCAN+rVV10. Its own record lists doubts.", "r²SCAN+rVV10": 3.14, "PBEsol": 3.25, "rev-vdW-DF2": 3.11}, {"member": "4 atoms", "note": "A reacted structure lies 0.6 eV lower in r²SCAN+rVV10. Its own record lists doubts.", "r²SCAN+rVV10": 2.76, "PBEsol": 2.85, "rev-vdW-DF2": 2.66}, {"member": "5 atoms", "note": "A reacted structure lies 0.5 eV lower in r²SCAN+rVV10. Its own record lists doubts.", "r²SCAN+rVV10": 2.52, "PBEsol": 2.64, "rev-vdW-DF2": 2.45}, {"member": "6 atoms", "note": "Its own record lists doubts.", "r²SCAN+rVV10": 2.29, "PBEsol": 2.48, "rev-vdW-DF2": 2.3}], "agreement": {"margin": 0.04, "all methods": {"on_each_member's_sign": {"agree": 5, "disagree": 0}, "on_each_pair's_order": {"agree": 10, "disagree": 0}}, "PBEsol against r²SCAN+rVV10": {"on_each_member's_sign": {"agree": 5, "disagree": 0}, "on_each_pair's_order": {"agree": 10, "disagree": 0}, "mean_difference": 0.154, "mean_absolute_difference_as_percent_of_the_mean_size": 5.4, "mean_absolute_difference_in_changes_between_members_as_percent_of_their_mean_size": 13.2}, "rev-vdW-DF2 against r²SCAN+rVV10": {"on_each_member's_sign": {"agree": 5, "disagree": 0}, "on_each_pair's_order": {"agree": 10, "disagree": 0}, "mean_difference": -0.04, "mean_absolute_difference_as_percent_of_the_mean_size": 1.5, "mean_absolute_difference_in_changes_between_members_as_percent_of_their_mean_size": 8.8}}}, {"quantity": "heaped less flat, for the whole cluster (positive if flat is lower), in eV", "methods_and_checks": ["Slab DFT in our DFT code, on the lowest flat and heaped clusters that a search with learned potentials and DFT found. Each semilocal method relaxed those, and any hybrid's or VASP's values are single points. A positive binding is a gain. One that breaks or much stretches a bond of the slab counts as reacted, and is used only where no other was found, or where most clusters react. A cluster is heaped if an atom sits on top of others, or stands over 1.2 Å above one and clearly further from the slab, so an upright one counts. Any other is called flat, and can be tilted, puckered or even three-dimensional. Either may be a saddle. This method missed our own marks against measurements. In r²SCAN+rVV10, dimers' binding on metals had a median error of 47% (0.09 eV; always guessing the measured median gives 34%), too strong in 6 of 14, with the right sign in 10 of 11 changes over 0.1 eV. Lone atoms' binding, nearly all on metals, had a median error of 26% (0.53 eV; always guessing the measured median gives 15%), too strong in 21 of 26, with the right sign in 48 of 62 changes over 0.1 eV. Whether the flat cluster of six is the lower gave the observed wetting in 50 of 59 pairs, and wrongly said 'wets' in 9 and 'does not wet' in 0, while guessing that metals alone are wetted gets 50. No nitride, silica or passivated face was among these. The search can miss a form's lowest cluster, and the slab, its mesh or a sheet's cell can be too small. A search of twice the effort from another seed, on 25 random pairs whose surface mostly stays intact, ended over 0.1 eV lower for 8 of 129 structures and as much higher for 1 (by at most 1.2 eV, or 11% of that one's binding against free atoms). It found 6 forms that the first hadn't, and missed 3. With a denser mesh (and a metal one layer thicker) or a wider sheet, the binding per atom of 12 clusters of four against free atoms moved by at most 0.09 eV (2%). Heaped less flat moved by at most 0.11 eV (10% of its mean size), but for one case whose new search missed the lowest heap, by 2.0 eV."], "members": [{"member": "3 atoms", "note": "Its flat form's atoms differ in height by 0.9 Å, so that form isn't a level layer. A reacted structure lies 0.9 eV lower in r²SCAN+rVV10. Its own record lists doubts.", "r²SCAN+rVV10": -0.23}, {"member": "4 atoms", "note": "A reacted structure lies 0.6 eV lower in r²SCAN+rVV10. Its own record lists doubts.", "r²SCAN+rVV10": -1.06, "PBEsol": -1.65, "rev-vdW-DF2": -1.19, "HSE06+D3(BJ)": -0.56}]}]}